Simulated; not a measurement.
{"property": "ideal tensile strength", "host": "TiN", "host_structure": "rock-salt", "load": "tension along [1 0 0]", "guest": "Zr on 1 of 8 Ti sites", "cell": "Ti7ZrN8", "series": ["The ideal strength of rock-salt TiN in tension along [1 0 0], with a guest on 1 of 8 Ti sites", "The ideal strength of rock-salt TiN in tension along [1 0 0], by its share of Zr on Ti sites"], "definition": "The crystal is stretched along [1 0 0], which is z, with its atoms and the other five stresses relaxed. The x axis is along [0 1 0]. The guests form an ordered, neutral superlattice, whether or not so much would dissolve. Its planes of guests can set the peak, so a random solution's strength may be quite different. The ideal strength is the first peak of the true stress against the engineering strain, along a path that keeps the cell's periodicity and the symmetry that the load leaves. It is an upper bound for a crystal with no defects, and real ones usually fail far below it.", "method": "r²SCAN, PBEsol and RPBE each relaxed the crystal and followed its own path, in VASP 6.6.1 (a patched build), in a cell of 16 atoms with 729 k-points and Methfessel–Paxton smearing of 0.2 eV. All values are from plane waves to 600 eV and the PAW datasets Ti_sv_GW, Zr_sv_GW and N_GW_new. Stresses were corrected for the basis's Pulay stress. An optimiser of ours relaxed whatever the load's symmetry leaves free, until what was left should change the stress by about 1% or 0.02 GPa, though a point, even the peak, can be some 6% high where the crystal is about to give way. The highest point was then nudged, within that symmetry, and relaxed again more tightly. A fall of under 2% or 0.12 GPa isn't counted as a peak. The peak is the highest calculated point, so its strain can be off by half a step, and its stress can be about 2% low. The runs had no spin, and at the highest stress a start from parallel moments found no lower state. With no load, the cell was also relaxed from a shake, which found nothing over 0.015 eV lower. The pure host that it's compared with was followed in the same supercell, with only the symmetry of the guest's site, so that it too can give way by a soft phonon that those allow. The pure host's path, on its own usual k-mesh, was tested near its highest stress, and further back if it was unstable there. The test took the phonons by finite displacements (Phonopy), at the 16 wavevectors of a supercell of 32 atoms with 216 k-points, and long waves in every direction from the elastic constants under that stress. It misses instabilities at other wavevectors, and any that has healed by that strain. Wavevectors are in the conventional cell's reciprocal vectors. There is no spin–orbit coupling, zero-point motion or temperature.", "known_errors": "Values of this sort haven't been checked against measurements. In a sample of cases, a finer k-mesh with less smearing moved most peaks by under 1%, but several metals' by up to 7%. Where a curve pauses, the mesh can also decide whether that pause counts as the first peak, and so change the value severalfold. Single points in a second code, our DFT code, on the same structures gave most peak stresses within 2%, and all over 1 GPa within 6%. A metal's first slope is less certain than its peak. In tests of a metal with a guest, the finer mesh moved changes from the pure host of under 20% by up to 2 percentage points, so a smaller change means little.", "peak_stress_GPa": {"r2SCAN": 32.6, "PBEsol": 34.2, "RPBE": 27.2}, "strain_at_the_peak_percent": {"r2SCAN": 15.0, "PBEsol": 13.8, "RPBE": 12.5}, "how_the_path_ends": {"r2SCAN, PBEsol and RPBE": "The stress passes through a smooth peak."}, "earlier_instability": "Whether a distortion that the path forbids sets in earlier wasn't tested. In r²SCAN, in the pure host, the path becomes unstable at about 7.6% strain and 28.1 GPa, which is 83% of its highest stress of 34.1 in its own cell, by a soft phonon at q = (0.5, 0, -0.5). So the guest's cell may not reach its peak either.", "pure_host_peak_stress_on_the_same_k_points_GPa": {"r2SCAN": 34.0, "PBEsol": 35.5, "RPBE": 28.3}, "agreement_on_the_change": "The methods agree on the sign. They span 0.5 percentage points, or 13% of their mean size.", "unstrained_crystal": {"space_group": "Fm-3m (225)", "conventional_cell_to_which_the_indices_refer_as_a_mean_over_the_supercell": {"r2SCAN": {"a_ang": 4.284}, "PBEsol": {"a_ang": 4.255}, "RPBE": {"a_ang": 4.324}}, "volume_that_the_guest_adds_good_to_about_1_r2SCAN_ang3": 5.7, "structure_r2SCAN": {"cell_ang": [[4.284, 4.284, 0.0], [-4.284, 0.0, 4.284], [0.0, -4.284, 4.284]], "atoms_ang": ["N 2.142 2.142 2.142", "Ti 2.142 0.000 2.142", "N 0.000 -2.089 4.284", "Ti 0.000 2.142 2.142", "N -2.089 0.000 4.284", "Ti -2.142 -2.142 4.284", "N 0.000 0.000 6.372", "Ti 2.142 2.142 0.000", "N 0.000 0.000 2.195", "Ti 0.000 -2.142 2.142", "N 2.089 0.000 4.284", "Ti -2.142 0.000 2.142", "N 0.000 2.089 4.284", "Ti 0.000 0.000 4.284", "N -2.142 -2.142 6.426", "Zr 0.000 0.000 0.000"]}}, "path_r2SCAN": {"columns": ["strain_percent", "stress_GPa", "energy_meV_per_atom", "volume_change_percent", "strain_along_x_percent", "strain_along_y_percent", "the_Ti–N_bond_that_stretches_most_ang"], "rows": ["0.0 | 0.0 | 0.0 | 0.0 | 0.0 | 0.0 | 2.089", "1.0 | 5.09 | 1.6 | 0.6 | -0.2 | -0.2 | 2.112", "2.5 | 11.7 | 9.4 | 1.6 | -0.4 | -0.4 | 2.148", "5.0 | 20.6 | 34.4 | 3.3 | -0.8 | -0.8 | 2.209", "7.5 | 26.9 | 70.5 | 5.0 | -1.2 | -1.2 | 2.272", "10.0 | 30.9 | 114.0 | 6.8 | -1.5 | -1.5 | 2.336", "12.5 | 32.5 | 161.4 | 8.5 | -1.8 | -1.8 | 2.401", "15.0 | 32.6 | 209.6 | 10.1 | -2.1 | -2.1 | 2.469", "17.5 | 31.9 | 257.0 | 11.8 | -2.5 | -2.5 | 2.536", "20.0 | 30.8 | 302.9 | 13.6 | -2.7 | -2.7 | 2.607"]}, "path_PBEsol_strain_percent_and_stress_GPa": "0.0 0.0; 1.0 5.43; 2.5 12.5; 5.0 21.9; 7.5 28.6; 10.0 32.5; 12.5 34.1; 13.8 34.2; 15.0 34.1; 17.5 33.4; 20.0 32.3", "path_RPBE_strain_percent_and_stress_GPa": "0.0 0.0; 1.0 4.46; 2.5 10.2; 5.0 17.9; 7.5 23.3; 10.0 26.3; 12.5 27.2; 15.0 27.0; 17.5 26.3", "at_the_highest_stress_r2SCAN": {"space_group": "I4/mmm (139)", "stresses_xx_yy_zz_yz_xz_xy_GPa_tension_positive": [-0.01, -0.01, 32.6, 0.0, 0.0, 0.0], "bonds_in_the_cell_with_their_lengths_unstrained_and_here_ang": ["2 Ti–N: 2.09 to 2.47", "12 Ti–N: 2.14 to 2.46", "2 Zr–N: 2.20 to 2.46", "4 Zr–N: 2.20 to 2.16", "24 Ti–N: 2.14 to 2.10", "4 Ti–N: 2.09 to 2.04"], "structure": {"cell_ang": [[4.192, 4.192, 0.0], [-4.192, 0.0, 4.926], [0.0, -4.192, 4.926]], "atoms_ang": ["N 2.096 2.096 2.463", "Ti 2.096 0.000 2.463", "N 0.000 -2.037 4.926", "Ti 0.000 2.096 2.463", "N -2.037 0.000 4.926", "Ti -2.096 -2.096 4.926", "N 0.000 0.000 7.396", "Ti 2.096 2.096 0.000", "N 0.000 0.000 2.457", "Ti 0.000 -2.096 2.463", "N 2.037 0.000 4.926", "Ti -2.096 0.000 2.463", "N 0.000 2.037 4.926", "Ti 0.000 0.000 4.926", "N -2.096 -2.096 7.389", "Zr 0.000 0.000 0.000"]}}, "run_times": ["r²SCAN relaxation of the crystal, in VASP, 2 runs (2 atoms): 29 to 165 s each on 16 vCPUs (AMD EPYC).", "r²SCAN relaxations of the crystal with its guest, in VASP (16 atoms): 1,840 s on 32 vCPUs (AMD EPYC).", "r²SCAN relaxations along the path, in VASP, 7 runs (16 atoms): 751 to 2,646 s each on 32 vCPUs (AMD EPYC, Intel Xeon).", "r²SCAN relaxations along the path, in VASP (2 atoms): 440 s on 16 vCPUs (AMD EPYC).", "r²SCAN phonons and stiffness of the unstrained crystal, in VASP (32 atoms): 1,745 s on 32 vCPUs (AMD EPYC).", "r²SCAN phonons and stiffness of the strained crystal, in VASP, 3 runs (32 atoms): 2,077 to 3,383 s each on 32 vCPUs (AMD EPYC, Intel Xeon).", "r²SCAN relaxation of the crystal, in VASP (16 atoms): 122 s on 32 vCPUs (AMD EPYC).", "r²SCAN single point at the peak, and a trial of moments, in VASP (16 atoms): 999 s on 32 vCPUs (AMD EPYC).", "PBEsol relaxation of the crystal, in VASP, 2 runs (16 atoms): 174 to 198 s each on 32 vCPUs (AMD EPYC).", "PBEsol relaxations along the path, in VASP, 5 runs (16 atoms): 674 to 1,415 s each on 32 vCPUs (AMD EPYC, Intel Xeon).", "RPBE relaxation of the crystal, in VASP, 2 runs (16 atoms): 113 to 379 s each on 32 vCPUs (AMD EPYC).", "RPBE relaxations along the path, in VASP, 5 runs (16 atoms): 800 to 1,544 s each on 32 vCPUs (AMD EPYC, Intel Xeon)."]}